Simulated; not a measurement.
{"material": "R-3m KPrO₂(10-14) on P2₁3 FeSi(110)", "family": "junctions of semiconductors and insulators", "design": {"substrate": "FeSi", "film": "KPrO2", "fit": 1}, "method": "One abrupt interface between two stoichiometric slabs in vacuum, at 0 K, with the film strained to the substrate. Indices are on the axes of each space group's standard setting. Each crystal was relaxed beforehand in r²SCAN+rVV10 in VASP. The learned potential PET-MAD ranked its faces and endings, and with D3 chose the arrangement, and but for magnetic metals and some other magnets set the film's thinning and inner displacements and each slab's far face, which DFT holds as they are. r²SCAN+rVV10 in our DFT code (PAW, 480 eV, dipole correction) relaxed up to 6 Å on each side of the interface, and the same atoms of each slab alone, for up to three pairs of endings. The values are those of the pair with the highest work of separation less the cost of its two cuts, which is the potential's less what the bare slabs gain in DFT. Band edges are those of the unstrained bulk crystals in HSE06, plus any spin–orbit shift from r²SCAN in VASP, lined up by the atoms' potentials in each slab's middle, and followed to the interface along any field there.", "check_against_measurements": {"summary": "The valence offsets were compared with published measurements on 103 pairs, whatever face was measured, and the conduction offsets on 40, many of them derived from measured gaps. They were 0.91 and 0.93 eV off (root mean square). Half of the valence offsets were within 0.38 eV, but 19 missed by over 1 eV, and the worst by 3.9 eV. Sorted afterwards, those with a face that is said to be made neutral by a partly filled plane, or with a warning of a field, did no better than predicting no change, and those with a gap of over 6 eV were about 1.2 eV off. The work and the dipole are unchecked. About a fifth of the library was added after this comparison: most of its magnets, ordered alloys and semimetals, every crystal of over 24 atoms, and those with Pr, Nd or a noble gas.", "properties": {"valence offset": {"bar": "missed, with a mean error in a change of 0.92 eV, against a bar of 0.35 and 1.76 for predicting no change", "least_change_taken_as_resolved": "0.95 eV"}, "conduction offset": {"bar": "missed, with a mean error in a change of 0.70 eV, against a bar of 0.35 and 1.42 for predicting no change", "least_change_taken_as_resolved": "0.95 eV"}}}, "warnings": ["FeSi is taken to have no magnetic order, and so has no spin here, whether or not r²SCAN would give it a moment.", "The 4f electrons of Pr are held in the core, as for a trivalent atom, by pslibrary's PAW files with an added f projector that was set by agreement with VASP.", "In real KPrO₂, 4f levels can lie inside this gap, which may then be narrower by over 1 eV, with a higher valence edge, and neither code has them.", "Nothing tests how far the two crystals would react in time, or whether this interface could be grown. Other faces, endings or oxygen contents can give very different values."], "caution": "Some of these results are doubtful; see the notes after them.", "substrate": {"formula": "FeSi", "space_group": "P2_13", "lattice_lengths_A": [4.399, 4.399, 4.399], "face": "(110)", "cells_in_the_ending": 1, "outer_planes_before_relaxing": "Si, FeSi at 0.6 Å, Fe₂ at 1.3 Å, FeSi at 2.1 Å", "on_the_relaxed_bare_face": "each element's outermost atom lies at a depth of 0.0 Å for Si and 0.6 Å for Fe", "hse06_gap_eV": 1.46, "r2scan_rvv10_gap_without_spin_orbit_coupling_eV": 0.33, "spin_orbit_coupling_included": false, "bare_ionisation_energy_eV": 5.95, "bare_electron_affinity_eV": 4.5}, "film": {"formula": "KPrO2", "space_group": "R-3m", "lattice_lengths_A": [3.647, 3.647, 18.618], "face": "(10-14)", "cells_in_the_ending": 1, "outer_planes_before_relaxing": "KPrO, O at 0.4 Å, KPrO at 2.7 Å, O at 3.0 Å", "on_the_relaxed_bare_face": "each element's outermost atom lies at a depth of 0.0 Å for K, 0.1 Å for O and 0.2 Å for Pr", "note": "The lattice lengths are the unstrained crystal's, and the bare levels the strained film's.", "hse06_gap_eV": 5.02, "r2scan_rvv10_gap_without_spin_orbit_coupling_eV": 4.01, "spin_orbit_coupling_included": true, "bare_ionisation_energy_eV": 4.93, "bare_electron_affinity_eV": -0.1}, "fit": "3 cells of KPrO₂(10-14) on 3 of FeSi(110), with [20-2-1] along [1-11], in 82.1 Å² and 276 atoms; the film is strained by +1.6% and −1.5% in the plane and +0.1% along its normal", "values": {"valence_offset_eV": -1.76, "conduction_offset_eV": 1.8, "work_of_separation_J_per_m2": 1.04, "shortest_distance_across_A": 1.66, "interface_dipole_eV": -2.79, "alignment": "straddling (type I), with the lower conduction edge in FeSi and the higher valence edge in FeSi"}, "standard_errors": {}, "definitions": {"valence_offset_eV": "The film's valence edge less the substrate's.", "conduction_offset_eV": "The film's conduction edge less the substrate's.", "work_of_separation_J_per_m2": "The energy to part the interface into two relaxed slabs, with the film still strained.", "shortest_distance_across_A": "The shortest distance between an atom of the substrate and one of the film.", "interface_dipole_eV": "How far joining raises the film's levels against the substrate's, from where a common vacuum level puts them."}, "search": ["the learned potential PET-MAD, with D3's dispersion, relaxed 32 placings, and has a work of separation of 1.12 J/m² for this one", "FeSi ends, before relaxing and in one cell of its face, in Si, FeSi at 0.6 Å, Fe₂ at 1.3 Å, FeSi at 2.1 Å", "KPrO₂ ends, before relaxing and in one cell of its face, in KPrO, O at 0.4 Å, KPrO at 2.7 Å, O at 3.0 Å", "the potential has no spin, and was given La in place of Pr"], "other_endings": [], "bonding": "shortest distance across 1.66 Å (O–Si, the film's atom first); contacts within 1.17 times their covalent radii and 0.7 Å of both atoms' shortest: O–Si 1.2 per nm² at 1.66 Å, O–Fe 1.2 per nm² at 2.08 Å, Pr–Si 4.9 per nm² at 3.16–3.61 Å, K–Fe 2.4 per nm² at 3.33–3.46 Å, K–Si 3.7 per nm² at 3.39–3.62 Å, Pr–Fe 1.2 per nm² at 3.70 Å", "structure": {"cell_A": [[4.399, 6.221, 0.0], [-8.797, 6.221, 0.0], [0.0, 0.0, 56.0]], "symbols": "Si Fe Si Fe Fe Fe Si Si Si Fe Si Fe Fe Fe Si Si Si Fe Si Fe Fe Fe Si Si Si Fe Si Fe Fe Fe Si Si Si Fe Si Fe Fe Fe Si Si Si Fe Si Fe Fe Fe Si Si Si Fe Si Fe Fe Fe Si Si Si Fe Si Fe Fe Fe Si Si Si Fe Si Fe Fe Fe Si Si Si Fe Si Fe Fe Fe Si Si Si Fe Si Fe Fe Fe Si Si Si Fe Si Fe Fe Fe Si Si Si Fe Si Fe Fe Fe Si Si Si Fe Si Fe Fe Fe Si Si Si Fe Si Fe Fe Fe Si Si Si Fe Si Fe Fe Fe Si Si Si Fe Si Fe Fe Fe Si Si Si Fe Si Fe Fe Fe Si Si Si Fe Si Fe Fe Fe Si Si Si Fe Si Fe Fe Fe Si Si Si Fe Si Fe Fe Fe Si Si Si Fe Si Fe Fe Fe Si Si Si Fe Si Fe Fe Fe Si Si Si Fe Si Fe Fe Fe Si Si O K Pr O O K Pr O O K Pr O O K Pr O O K Pr O O K Pr O O K Pr O O K Pr O O K Pr O O K Pr O O K Pr O O K Pr O O K Pr O O K Pr O O K Pr O O K Pr O O K Pr O O K Pr O O K Pr O O K Pr O O K Pr O", "substrate_atoms": 192, "positions_from_the_learned_potential_A": [[-1.74, 6.09, 6.56], [-3.93, 11.78, 7.13], [-2.65, 9.9, 7.15], [-0.47, 9.41, 7.79], [-2.67, 7.75, 7.95], [-6.1, 5.34, 8.69], [-0.42, 7.24, 8.47], [-3.99, 10.91, 9.22], [-1.79, 9.3, 9.59], [-3.92, 8.62, 10.16], [-2.6, 6.81, 10.17], [-0.49, 6.23, 10.88], [-2.69, 10.88, 11.04], [-1.71, 8.47, 11.72], [-4.8, 4.09, 11.72], [-4.0, 7.78, 12.28], [-1.8, 6.22, 12.7], [-3.9, 11.74, 13.27], [-2.6, 9.9, 13.27], [-0.5, 9.33, 13.97], [-2.7, 7.78, 14.12], [-6.1, 5.37, 14.83], [-0.4, 7.21, 14.83], [-4.0, 10.89, 15.39], [-1.8, 9.33, 15.81], [-3.9, 8.63, 16.38], [-2.6, 6.79, 16.38], [-0.5, 6.22, 17.08], [-2.7, 10.89, 17.23], [-1.7, 8.48, 17.94], [-4.8, 4.1, 17.94], [-4.0, 7.78, 18.5], [-1.8, 6.22, 18.92], [-3.9, 11.74, 19.49], [-2.6, 9.9, 19.49], [-0.5, 9.33, 20.19], [-2.7, 7.78, 20.34], [-6.1, 5.37, 21.05], [-0.4, 7.21, 21.05], [-4.0, 10.89, 21.61], [-1.8, 9.33, 22.03], [-3.9, 8.63, 22.6], [-2.6, 6.79, 22.6], [-0.5, 6.22, 23.3], [-2.7, 10.89, 23.45], [-1.7, 8.48, 24.16], [-4.8, 4.1, 24.16], [-4.0, 7.78, 24.72], [-1.8, 6.22, 25.14], [-3.9, 11.74, 25.71], [-2.6, 9.9, 25.71], [-0.5, 9.34, 26.39], [-2.69, 7.77, 26.56], [-6.11, 5.38, 27.27], [-0.41, 7.19, 27.24], [-3.98, 10.91, 27.85], [-1.77, 9.31, 28.26], [-3.87, 8.66, 28.79], [-2.61, 6.77, 28.97], [-4.85, 6.28, 29.52], [-2.67, 10.82, 29.66], [-1.64, 8.48, 30.4], [-4.82, 4.13, 30.32], [-4.04, 7.92, 30.9], [-6.14, 6.09, 6.56], [0.47, 5.55, 7.13], [1.75, 3.68, 7.15], [-4.87, 9.41, 7.79], [-7.07, 7.75, 7.95], [2.7, 5.34, 8.69], [-4.82, 7.24, 8.47], [0.41, 4.69, 9.22], [-6.19, 9.3, 9.59], [0.48, 2.4, 10.16], [-7.0, 6.81, 10.17], [-4.89, 6.23, 10.88], [1.71, 4.66, 11.04], [-6.11, 8.47, 11.72], [-4.8, 10.31, 11.72], [0.4, 1.56, 12.28], [-6.2, 6.22, 12.7], [0.5, 5.52, 13.27], [1.8, 3.68, 13.27], [-4.9, 9.33, 13.97], [-7.09, 7.78, 14.12], [2.7, 5.37, 14.83], [-4.8, 7.21, 14.83], [0.4, 4.67, 15.39], [-6.2, 9.33, 15.81], [0.5, 2.41, 16.38], [-7.0, 6.79, 16.38], [-4.9, 6.22, 17.08], [1.7, 4.67, 17.23], [-6.1, 8.48, 17.94], [-4.8, 10.32, 17.94], [0.4, 1.56, 18.5], [-6.2, 6.22, 18.92], [0.5, 5.52, 19.49], [1.8, 3.68, 19.49], [-4.9, 9.33, 20.19], [-7.09, 7.78, 20.34], [2.7, 5.37, 21.05], [-4.8, 7.21, 21.05], [0.4, 4.67, 21.61], [-6.2, 9.33, 22.03], [0.5, 2.41, 22.6], [-7.0, 6.79, 22.6], [-4.9, 6.22, 23.3], [1.7, 4.67, 23.45], [-6.1, 8.48, 24.16], [-4.8, 10.32, 24.16], [0.4, 1.56, 24.72], [-6.2, 6.22, 25.14], [0.5, 5.52, 25.7], [1.8, 3.68, 25.7], [-4.88, 9.34, 26.4], [-7.09, 7.77, 26.55], [2.69, 5.36, 27.26], [-4.79, 7.2, 27.29], [0.4, 4.68, 27.82], [-6.2, 9.31, 28.21], [0.49, 2.43, 28.74], [-7.0, 6.76, 28.96], [3.92, 6.26, 29.5], [1.72, 4.6, 29.63], [-6.16, 8.48, 30.3], [-4.87, 10.35, 30.28], [0.45, 1.64, 30.88], [2.65, 6.09, 6.56], [-3.93, 5.55, 7.13], [-2.65, 3.68, 7.15], [-0.47, 3.19, 7.79], [1.73, 7.75, 7.95], [-1.7, 5.34, 8.69], [-0.42, 1.02, 8.47], [-3.99, 4.69, 9.22], [-1.79, 3.08, 9.59], [0.48, 8.62, 10.16], [1.8, 6.81, 10.17], [3.91, 6.23, 10.88], [-2.69, 4.66, 11.04], [-1.71, 2.25, 11.72], [-0.4, 4.09, 11.72], [0.4, 7.78, 12.28], [2.6, 6.22, 12.7], [-3.9, 5.52, 13.27], [-2.6, 3.68, 13.27], [-0.5, 3.11, 13.97], [1.7, 7.78, 14.12], [-1.7, 5.37, 14.83], [-0.4, 0.99, 14.83], [-4.0, 4.67, 15.39], [-1.8, 3.11, 15.81], [0.5, 8.63, 16.38], [1.8, 6.79, 16.38], [3.9, 6.22, 17.08], [-2.7, 4.67, 17.23], [-1.7, 2.26, 17.94], [-0.4, 4.1, 17.94], [0.4, 7.78, 18.5], [2.6, 6.22, 18.92], [-3.9, 5.52, 19.49], [-2.6, 3.68, 19.49], [-0.5, 3.11, 20.19], [1.7, 7.78, 20.34], [-1.7, 5.37, 21.05], [-0.4, 0.99, 21.05], [-4.0, 4.67, 21.61], [-1.8, 3.11, 22.03], [0.5, 8.63, 22.6], [1.8, 6.79, 22.6], [3.9, 6.22, 23.3], [-2.7, 4.67, 23.45], [-1.7, 2.26, 24.16], [-0.4, 4.1, 24.16], [0.4, 7.78, 24.72], [2.6, 6.22, 25.14], [-3.91, 5.52, 25.71], [-2.61, 3.68, 25.7], [-0.49, 3.11, 26.38], [1.7, 7.77, 26.55], [-1.73, 5.36, 27.25], [-0.4, 0.97, 27.26], [-4.01, 4.7, 27.83], [-1.79, 3.07, 28.2], [0.49, 8.65, 28.73], [1.79, 6.76, 28.9], [-0.49, 6.23, 29.43], [-2.67, 4.58, 29.61], [-1.74, 2.22, 30.32], [-0.46, 4.1, 30.24], [0.48, 7.74, 30.79], [-0.71, 5.53, 49.33], [-0.91, 8.37, 49.44], [-3.04, 5.35, 49.27], [-2.55, 2.94, 49.09], [-3.21, 5.12, 46.91], [-0.48, 5.87, 46.66], [-2.7, 2.73, 46.72], [-0.69, 8.68, 46.48], [-2.81, 2.57, 44.23], [-3.01, 5.39, 44.04], [-0.81, 8.5, 44.04], [-0.27, 6.14, 43.85], [-0.92, 8.36, 41.61], [-2.58, 2.89, 41.42], [-0.38, 5.99, 41.42], [-2.78, 5.7, 41.24], [-0.49, 5.85, 38.99], [-0.69, 8.67, 38.81], [-2.89, 5.56, 38.81], [-2.35, 3.2, 38.62], [-3.01, 5.42, 36.42], [-0.26, 6.14, 36.19], [-2.47, 3.06, 36.13], [-0.53, 8.95, 35.93], [-2.69, 2.86, 33.82], [0.28, 3.7, 33.48], [2.31, 6.73, 33.42], [0.02, 6.52, 33.65], [-3.65, 7.61, 49.33], [-3.84, 10.44, 49.44], [-5.98, 7.43, 49.27], [-5.48, 5.01, 49.09], [-6.14, 7.19, 46.91], [-3.41, 7.95, 46.66], [-5.63, 4.8, 46.72], [-3.62, 10.75, 46.48], [-5.74, 4.65, 44.23], [-5.94, 7.47, 44.04], [-3.74, 10.57, 44.04], [-3.2, 8.21, 43.85], [-3.85, 10.43, 41.61], [-5.52, 4.96, 41.42], [-3.31, 8.07, 41.42], [-5.71, 7.78, 41.24], [-3.43, 7.93, 38.99], [-3.62, 10.75, 38.81], [-5.82, 7.63, 38.81], [-5.28, 5.27, 38.62], [-5.91, 7.49, 36.37], [-3.21, 8.2, 36.2], [-5.4, 5.11, 36.1], [-3.39, 11.04, 35.82], [-5.61, 4.83, 33.78], [-2.53, 5.49, 32.79], [-0.56, 8.76, 33.51], [-2.91, 8.22, 32.11], [2.22, 3.46, 49.33], [2.02, 6.3, 49.44], [-0.11, 3.28, 49.27], [0.38, 0.86, 49.09], [-0.28, 3.04, 46.91], [2.46, 3.8, 46.66], [0.23, 0.66, 46.72], [2.24, 6.6, 46.48], [0.12, 0.5, 44.23], [-0.08, 3.32, 44.04], [2.12, 6.43, 44.04], [2.66, 4.06, 43.85], [2.01, 6.29, 41.61], [0.35, 0.81, 41.42], [2.55, 3.92, 41.42], [0.16, 3.63, 41.24], [2.44, 3.78, 38.99], [2.24, 6.6, 38.81], [0.04, 3.49, 38.81], [0.58, 1.12, 38.62], [-0.06, 3.32, 36.38], [2.68, 4.12, 36.16], [0.44, 0.94, 36.15], [2.48, 6.94, 35.92], [0.39, 0.82, 33.79], [-5.83, 7.9, 33.5], [-3.52, 11.1, 33.3], [3.06, 4.51, 33.62]], "relaxed_positions_A": [[-1.74, 6.09, 6.56], [-3.93, 11.78, 7.13], [-2.65, 9.9, 7.15], [-0.47, 9.41, 7.79], [-2.67, 7.75, 7.95], [-6.1, 5.34, 8.69], [-0.42, 7.24, 8.47], [-3.99, 10.91, 9.22], [-1.79, 9.3, 9.59], [-3.92, 8.62, 10.16], [-2.6, 6.81, 10.17], [-0.49, 6.23, 10.88], [-2.69, 10.88, 11.04], [-1.71, 8.47, 11.72], [-4.8, 4.09, 11.72], [-4.0, 7.78, 12.28], [-1.8, 6.22, 12.7], [-3.9, 11.74, 13.27], [-2.6, 9.9, 13.27], [-0.5, 9.33, 13.97], [-2.7, 7.78, 14.12], [-6.1, 5.37, 14.83], [-0.4, 7.21, 14.83], [-4.0, 10.89, 15.39], [-1.8, 9.33, 15.81], [-3.9, 8.63, 16.38], [-2.6, 6.79, 16.38], [-0.5, 6.22, 17.08], [-2.7, 10.89, 17.23], [-1.7, 8.48, 17.94], [-4.8, 4.1, 17.94], [-4.0, 7.78, 18.5], [-1.8, 6.22, 18.92], [-3.9, 11.74, 19.49], [-2.6, 9.9, 19.49], [-0.5, 9.33, 20.19], [-2.7, 7.78, 20.34], [-6.1, 5.37, 21.05], [-0.4, 7.21, 21.05], [-4.0, 10.89, 21.61], [-1.8, 9.33, 22.03], [-3.9, 8.63, 22.6], [-2.6, 6.79, 22.6], [-0.5, 6.22, 23.3], [-2.7, 10.89, 23.45], [-1.7, 8.48, 24.16], [-4.8, 4.1, 24.16], [-4.0, 7.78, 24.72], [-1.8, 6.22, 25.14], [-3.9, 11.74, 25.71], [-2.6, 9.9, 25.72], [-0.5, 9.34, 26.4], [-2.69, 7.77, 26.56], [-6.11, 5.38, 27.28], [-0.4, 7.19, 27.26], [-3.98, 10.9, 27.85], [-1.78, 9.32, 28.25], [-3.88, 8.65, 28.78], [-2.6, 6.79, 28.97], [-4.85, 6.24, 29.54], [-2.66, 10.87, 29.66], [-1.64, 8.54, 30.41], [-4.79, 4.13, 30.34], [-4.08, 7.91, 30.91], [-6.14, 6.09, 6.56], [0.47, 5.55, 7.13], [1.75, 3.68, 7.15], [-4.87, 9.41, 7.79], [-7.07, 7.75, 7.95], [2.7, 5.34, 8.69], [-4.82, 7.24, 8.47], [0.41, 4.69, 9.22], [-6.19, 9.3, 9.59], [0.48, 2.4, 10.16], [-7.0, 6.81, 10.17], [-4.89, 6.23, 10.88], [1.71, 4.66, 11.04], [-6.11, 8.47, 11.72], [-4.8, 10.31, 11.72], [0.4, 1.56, 12.28], [-6.2, 6.22, 12.7], [0.5, 5.52, 13.27], [1.8, 3.68, 13.27], [-4.9, 9.33, 13.97], [-7.09, 7.78, 14.12], [2.7, 5.37, 14.83], [-4.8, 7.21, 14.83], [0.4, 4.67, 15.39], [-6.2, 9.33, 15.81], [0.5, 2.41, 16.38], [-7.0, 6.79, 16.38], [-4.9, 6.22, 17.08], [1.7, 4.67, 17.23], [-6.1, 8.48, 17.94], [-4.8, 10.32, 17.94], [0.4, 1.56, 18.5], [-6.2, 6.22, 18.92], [0.5, 5.52, 19.49], [1.8, 3.68, 19.49], [-4.9, 9.33, 20.19], [-7.09, 7.78, 20.34], [2.7, 5.37, 21.05], [-4.8, 7.21, 21.05], [0.4, 4.67, 21.61], [-6.2, 9.33, 22.03], [0.5, 2.41, 22.6], [-7.0, 6.79, 22.6], [-4.9, 6.22, 23.3], [1.7, 4.67, 23.45], [-6.1, 8.48, 24.16], [-4.8, 10.32, 24.16], [0.4, 1.56, 24.72], [-6.2, 6.22, 25.14], [0.5, 5.52, 25.7], [1.8, 3.68, 25.71], [-4.88, 9.34, 26.4], [-7.08, 7.77, 26.55], [2.69, 5.37, 27.27], [-4.78, 7.19, 27.29], [0.4, 4.68, 27.83], [-6.19, 9.31, 28.21], [0.49, 2.44, 28.72], [-7.0, 6.8, 28.95], [3.94, 6.24, 29.51], [1.74, 4.62, 29.64], [-6.16, 8.52, 30.32], [-4.84, 10.33, 30.31], [0.45, 1.7, 30.89], [2.65, 6.09, 6.56], [-3.93, 5.55, 7.13], [-2.65, 3.68, 7.15], [-0.47, 3.19, 7.79], [1.73, 7.75, 7.95], [-1.7, 5.34, 8.69], [-0.42, 1.02, 8.47], [-3.99, 4.69, 9.22], [-1.79, 3.08, 9.59], [0.48, 8.62, 10.16], [1.8, 6.81, 10.17], [3.91, 6.23, 10.88], [-2.69, 4.66, 11.04], [-1.71, 2.25, 11.72], [-0.4, 4.09, 11.72], [0.4, 7.78, 12.28], [2.6, 6.22, 12.7], [-3.9, 5.52, 13.27], [-2.6, 3.68, 13.27], [-0.5, 3.11, 13.97], [1.7, 7.78, 14.12], [-1.7, 5.37, 14.83], [-0.4, 0.99, 14.83], [-4.0, 4.67, 15.39], [-1.8, 3.11, 15.81], [0.5, 8.63, 16.38], [1.8, 6.79, 16.38], [3.9, 6.22, 17.08], [-2.7, 4.67, 17.23], [-1.7, 2.26, 17.94], [-0.4, 4.1, 17.94], [0.4, 7.78, 18.5], [2.6, 6.22, 18.92], [-3.9, 5.52, 19.49], [-2.6, 3.68, 19.49], [-0.5, 3.11, 20.19], [1.7, 7.78, 20.34], [-1.7, 5.37, 21.05], [-0.4, 0.99, 21.05], [-4.0, 4.67, 21.61], [-1.8, 3.11, 22.03], [0.5, 8.63, 22.6], [1.8, 6.79, 22.6], [3.9, 6.22, 23.3], [-2.7, 4.67, 23.45], [-1.7, 2.26, 24.16], [-0.4, 4.1, 24.16], [0.4, 7.78, 24.72], [2.6, 6.22, 25.14], [-3.91, 5.52, 25.7], [-2.61, 3.68, 25.71], [-0.49, 3.12, 26.38], [1.71, 7.77, 26.55], [-1.72, 5.37, 27.26], [-0.39, 0.96, 27.26], [-3.99, 4.69, 27.85], [-1.79, 3.09, 28.2], [0.49, 8.65, 28.74], [1.8, 6.78, 28.91], [-0.46, 6.22, 29.48], [-2.65, 4.61, 29.63], [-1.73, 2.26, 30.31], [-0.43, 4.09, 30.28], [0.5, 7.8, 30.82], [-0.83, 5.54, 49.36], [-1.02, 8.37, 49.47], [-3.16, 5.36, 49.3], [-2.66, 2.94, 49.12], [-3.32, 5.12, 46.94], [-0.59, 5.88, 46.69], [-2.81, 2.73, 46.75], [-0.81, 8.68, 46.51], [-2.93, 2.58, 44.25], [-3.13, 5.4, 44.07], [-0.92, 8.5, 44.07], [-0.39, 6.14, 43.88], [-1.04, 8.36, 41.64], [-2.7, 2.89, 41.45], [-0.5, 6.0, 41.45], [-2.89, 5.71, 41.26], [-0.61, 5.86, 39.02], [-0.81, 8.68, 38.84], [-3.0, 5.56, 38.84], [-2.47, 3.2, 38.65], [-3.1, 5.44, 36.42], [-0.36, 6.17, 36.24], [-2.56, 3.09, 36.21], [-0.62, 8.99, 35.98], [-2.76, 2.93, 33.86], [0.17, 3.74, 33.59], [2.22, 6.76, 33.55], [-0.08, 6.55, 33.71], [-3.76, 7.61, 49.36], [-3.96, 10.45, 49.47], [-6.09, 7.43, 49.3], [-5.6, 5.01, 49.12], [-6.26, 7.19, 46.94], [-3.52, 7.95, 46.69], [-5.75, 4.81, 46.75], [-3.74, 10.75, 46.51], [-5.86, 4.65, 44.25], [-6.06, 7.47, 44.07], [-3.86, 10.58, 44.07], [-3.32, 8.21, 43.88], [-3.97, 10.44, 41.64], [-5.63, 4.96, 41.45], [-3.43, 8.07, 41.45], [-5.82, 7.78, 41.26], [-3.54, 7.93, 39.02], [-3.74, 10.75, 38.84], [-5.94, 7.64, 38.84], [-5.4, 5.27, 38.65], [-6.02, 7.51, 36.39], [-3.3, 8.23, 36.3], [-5.48, 5.16, 36.15], [-3.49, 11.06, 35.86], [-5.65, 4.91, 33.82], [-2.62, 5.51, 32.96], [-0.59, 8.83, 33.61], [-2.89, 8.17, 32.04], [2.1, 3.46, 49.36], [1.91, 6.3, 49.47], [-0.23, 3.28, 49.3], [0.27, 0.87, 49.12], [-0.39, 3.05, 46.94], [2.34, 3.8, 46.69], [0.12, 0.66, 46.75], [2.13, 6.61, 46.51], [0.0, 0.5, 44.25], [-0.19, 3.32, 44.07], [2.01, 6.43, 44.07], [2.55, 4.07, 43.88], [1.9, 6.29, 41.64], [0.23, 0.82, 41.45], [2.44, 3.92, 41.45], [0.04, 3.63, 41.26], [2.32, 3.78, 39.02], [2.12, 6.6, 38.84], [-0.07, 3.49, 38.84], [0.47, 1.13, 38.65], [-0.17, 3.33, 36.4], [2.59, 4.14, 36.23], [0.35, 0.99, 36.23], [2.38, 6.96, 35.96], [0.31, 0.88, 33.83], [-5.92, 7.94, 33.59], [-3.61, 11.16, 33.47], [2.93, 4.53, 33.69]], "largest_force_eV_per_A": 0.074}, "notes_on_the_results": {"warnings": ["Alone, the slab of FeSi has states deep in its gap, as a face that isn't fully reconstructed does. Its bare levels, the dipole and the work may therefore be far from a real surface's, and so may the line-up where the crystals hardly bond.", "The joined cell has next to no gap in r²SCAN, so the offsets depend on how the states there are filled.", "The joined cell has rearranged, moving an atom of O in KPrO₂ by 1.4 Å, and another search could end elsewhere.", "The crystals have begun to react or mix, and the values include that. These atoms have lost at least half of their shortest bonds to their own crystal, and are bonded to the other: 1 O of KPrO₂ (from Pr to Si)."]}, "run_times": ["structure search with the learned potential PET-MAD and D3 (276 atoms): 523 s on 16 vCPUs (AMD EPYC).", "r²SCAN+rVV10 potentials and edges of a bulk crystal in our DFT code, 2 runs (4 to 8 atoms): 6 to 7 s each on 16 vCPUs (AMD EPYC).", "HSE06 band edges of a bulk crystal in our DFT code (8 atoms): 10 s on 16 vCPUs (AMD EPYC).", "HSE06 band edges of a bulk crystal in our DFT code (4 atoms): 38 s on 16 vCPUs (AMD EPYC).", "r²SCAN+rVV10 relaxation of a slab in our DFT code, 3 runs (84 to 276 atoms): 153 to 2,181 s each on 16 vCPUs (Intel Xeon).", "r²SCAN+rVV10 single point of a slab in our DFT code, 3 runs (84 to 276 atoms): 46 to 855 s each on 16 vCPUs (Intel Xeon)."]}